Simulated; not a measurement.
{"film": "amorphous In–Hf oxide (In:Hf = 5:1)", "defect": "one H in an oxygen vacancy", "series": "Single H atoms in oxygen vacancies in amorphous In–Hf oxide (In:Hf = 5:1), from site to site", "method": "Plane-wave PAW DFT in our DFT code, at the one k-point (¼, ¼, ¼) and at the film's own fixed lattice. r²SCAN found the structures, with the middle of a smooth cutoff at 330 eV in the searches and then at 540 eV. HSE06, DD-PBE0 and HISS are single points at those structures, at 510 eV. DD-PBE0 has 1/ε∞ = 0.243 of exact exchange, by the film's calculated ε∞, and HISS is a double range-separated hybrid. An even number of electrons was relaxed without spin, and then tested for a lower magnetic state in r²SCAN, but in the hybrids only at saddles with a narrow gap. \"HSE06, relaxed\" is no single point, but has each structure converged again in HSE06. At each charge DFT relaxed starting structures about the site, and for a full shell that stayed there a learned potential proposed more. The lowest form at the site was taken, which needn't be the lowest in the cell. Where hops were searched, it then settled, step by step, into any lower minimum that it reaches with its electrons kept, either over less than 0.2 eV or, if that minimum is no hop away, by a way no higher than its lowest hop. Values are for the settled form unless they say otherwise. Only forms with the H on metal were searched, and a hydroxyl beside trapped electrons may lie lower, as one did by 1.1 eV in r²SCAN in a cell of amorphous SnO₂. Further electrons count as the defect's if a metal within 4.2 Å of the H has a good share of them, so their trap may be a new bond beside it. Some starts at −1 moved metals, an O or the H by 1 to 3 Å to make room for one, and how fast such a form arises is unknown. The learned potential followed up only the first round of those starts, and only where that gave a new or lower form. A hop moves an O or H by over 1.5 Å to another site, or changes what an H is bonded to. It keeps any trapped electrons at every minimum and saddle on its way, and in r²SCAN has a barrier back of at least 0.15 eV. Its barrier is r²SCAN's highest saddle over the start, with no zero-point energy or correction for images. Where it has several, those within 0.1 eV of that one were tested too, and some lower ones, as where its prefactor is large. Its rate adds the waiting time over any of them that lengthens the wait by a quarter or more in some method. An untested one may still be the slowest. A rate is along that one way, and counts no time in any minimum but the start. A hop's end may fall further. A single hop may be undone, so these aren't the activation energies of diffusion. Climbing-image nudged elastic bands (NEBs) ran towards the likeliest neighbouring minima. A saddle was sought at each hump, and any that converged was relaxed down both sides, until saddles, or NEBs with no hump, joined the two ends, or a few rounds had run. The lowest hops found are given, with each sort of end in turn. Rates are from harmonic transition-state theory with quantum modes and no thermal expansion, times Skodje and Truhlar's tunnelling factor for a parabolic barrier. A prefactor is one saddle's rate divided by exp(−barrier/kT), so it includes the zero-point energy, which the barrier leaves out. Every method's rate has r²SCAN's prefactor, in which any other mode within 15 cm⁻¹ of zero counts as 15. The modes are the whole cell's, at the lower cutoff. Structures and charges are r²SCAN's. A metal counts as bonded to O and to H within 2.65 and 2.45 Å for In and 2.75 and 2.45 Å for Hf. A bond to O is broken or made if it passes that by 0.15 Å on both sides. Coordinates are in Å from the O, the vacant site, the H or the middle of two H.", "film's_making": "The film is modelled by 6 cubic and periodic cells of 155 atoms, with no surface and no hydrogen of their own. They're fully oxidised (In at +3, Hf at +4), so no cation dopes them, and they have no carriers. A learned potential cooled each from a melt, at 30 K/ps from 1,900 to 700 K, at no pressure. Its cations began mixed at random, and cells so small can't show whether they would separate. 5 more of this film's cells were dropped for beginning to crystallise. r²SCAN relaxed the cells to zero pressure, though a cube keeps a shear stress, mostly of 1 to 2 GPa, and aged them: it put a vacancy (neutral, and +2) or a proton at each O, or a hydride beside each metal atom, relaxed, undid that and relaxed again, and kept forms that were over 0.04 eV lower with no O–O or metal–metal bond. A wider search can still find lower ones. A sputtered or ALD film isn't made so, and its structure may differ.", "known_errors": "A random sample of defects was repeated, across some tens of amorphous oxides of In or Sn with various other cations. At the same structures, 55 r²SCAN barriers differed in VASP by 0.04 eV (root mean square; 5% of their mean). Against the RPA at the same structures, 227 barriers differed by 14% of their mean in r²SCAN, 8% in HSE06, 7% in DD-PBE0 and 18% in HISS (root mean squares). On average r²SCAN's were 7% lower, and HISS's 7% higher. The following tests are of the same methods in amorphous In–Ga–Zn oxides, and not in this film. At 34 sites r²SCAN's search was repeated with twice the effort and another seed. Of their 50 lowest barriers, 37 stayed within 0.05 eV. The rest moved by a median of 24%, and three several-fold, mostly as the defect began in another form. At the full cutoff and with opposite finite differences, 12 hops' r²SCAN prefactors moved by 0.08 of a decade (root mean square; 20%), but the harmonic approximation itself wasn't tested. Converged again in cells eight times as large, in r²SCAN at the lower cutoff, 61 barriers moved by 0.10 eV (root mean square; 12% of their mean), and most where the defect rearranges the film widely. Nine more had saddles whose filled level lay over r²SCAN's conduction edge or within 0.3 eV of it, and at least four of those ionised. Even with their electrons kept at the defect, the nine fell by 25% on average (17% in HSE06 at those structures), and two by over 75%.", "lab_check": "Nothing that this method gives for defects in this film has been checked against measurements. Against six measured amorphous oxides with Sn or Mg, HSE06's gaps were on average 31% too narrow, and HISS's and DD-PBE0's 12 and 15% off (root mean squares). What follows is of the same method in oxides of In, Ga and Zn alone. We found no measured barrier or rate that is known to be this defect's, so these values are unchecked. Models of films' anneals and transistors' drift that were built on like calculations have missed their tests against measurements.", "cell": {"atoms": "In50 Hf10 O95", "side_Å": 12.62, "film's_density_g/cm³": 7.47}, "site": "cell 3, site 96 (In3), an O that was chosen at random, apart from its cell's others", "charges": [{"charge": "+1", "start": {"vacant_O_site_in_the_perfect_film": {"its_metals_(and_how_many_O_each_has)": "In at 2.08 Å (6 O), In at 2.08 Å (5 O), In at 2.10 Å (5 O)", "Bader_charge_e": -1.27, "electron's_potential_energy_over_the_mean_at_O_eV": 0.14}, "hydrogen_is": "H on metal", "hydrogen": [{"nearest_O_Å": 2.616, "its_metals": "In at 1.92 Å (4 O), In at 1.93 Å (5 O)", "Bader_charge_e": -0.44}]}, "search": "36 relaxations at neighbouring places, 24 NEBs and 29 saddles", "ionising": "It can give electrons to the conduction band, as it becomes a hydroxyl. In r²SCAN the lowest such way found has its top 1.47 eV over the start. That is only an upper bound, and has no rate, since the band lies well over its true edge at this k-point.", "hops": [{"hop": "from H on metal to a hydroxyl", "saddles_on_the_way": 2, "H_moves_Å": [2.21], "film's_change": {"furthest_move": "In by 1.11 Å", "move_over_0.5_Å": "1 In", "bonds_broken": "2 In–O"}, "saddle": {"its_unstable_mode_moves_most": "H", "hydrogen": [{"nearest_O_Å": 1.414, "next_O_Å": 2.67, "between_those_O_Å": 2.75, "nearest_O's_metals": "Hf at 2.00 Å (6 O), Hf at 2.08 Å (6 O)", "its_metals": "In at 2.17 Å (4 O), In at 2.19 Å (4 O)", "Bader_charge_e": -0.08}], "atoms_within_3.5_Å_of_the_moving_H_xyz": "H 0.00 0.00 0.00; O -0.35 -1.27 -0.50; In 0.79 1.35 -1.51; In -0.51 1.22 1.75; O -1.06 0.62 -2.37; Hf 0.89 -2.56 0.56; O -2.28 0.17 1.58; O 1.69 -1.32 2.04; Hf -1.60 -1.47 -2.05; In 2.55 0.55 1.47; O 2.17 -2.01 -0.94; O 2.66 1.71 -0.38; O -0.79 -2.61 1.86; O 2.11 0.28 -2.73", "imaginary_wavenumber_cm⁻¹": 1332}, "end": {"hydrogen_is": "a hydroxyl", "hydrogen": [{"nearest_O_Å": 0.977, "next_O_Å": 2.08, "between_those_O_Å": 3.05, "nearest_O's_metals": "Hf at 2.09 Å (6 O), Hf at 2.16 Å (6 O)", "Bader_charge_e": 0.59}], "trapped_electrons": {"of_the_highest_filled_level": "In with 4 O has 17% (and gains 0.58 e), In with 4 O has 16% (and gains 0.47 e)", "closest_of_those_metals": "In–In at 3.19 Å, against 3.79 in the perfect film"}}, "end_over_the_start_eV": {"r²SCAN": 0.29, "HSE06": 0.14, "DD-PBE0": 0.15, "HISS": 0.29, "HSE06, relaxed": 0.1}, "barrier_eV": {"r²SCAN": 1.08, "HSE06": 1.01, "DD-PBE0": 1.02, "HISS": 1.17, "HSE06, relaxed": 1.0}, "barrier's_range_across_methods": {"eV": 0.17, "percent_of_their_mean": 16}, "zero-point_change_eV": -0.07, "rates": {"100 °C": {"prefactor_THz": 760.0, "log10_of_the_rate_per_second": {"r²SCAN": 0.3, "HSE06": 1.2, "DD-PBE0": 1.1, "HISS": -0.9, "HSE06, relaxed": 1.4}, "range_in_decades": 2.3, "H's_rate_over_D's": 4.6}, "250 °C": {"prefactor_THz": 220.0, "log10_of_the_rate_per_second": {"r²SCAN": 3.9, "HSE06": 4.6, "DD-PBE0": 4.5, "HISS": 3.1, "HSE06, relaxed": 4.7}, "range_in_decades": 1.6, "H's_rate_over_D's": 2.3}, "400 °C": {"prefactor_THz": 140.0, "log10_of_the_rate_per_second": {"r²SCAN": 6.1, "HSE06": 6.6, "DD-PBE0": 6.5, "HISS": 5.4, "HSE06, relaxed": 6.7}, "range_in_decades": 1.3, "H's_rate_over_D's": 1.9}}}, {"hop": "from H on metal to a hydroxyl", "saddles_on_the_way": 1, "H_moves_Å": [2.52], "film's_change": {"furthest_move": "In by 0.74 Å", "move_over_0.5_Å": "2 In", "bonds_broken": "2 In–O", "bonds_made": "2 In–O"}, "saddle": {"its_unstable_mode_moves_most": "H", "hydrogen": [{"nearest_O_Å": 1.497, "its_metals": "In at 1.80 Å (4 O)", "Bader_charge_e": -0.02}], "atoms_within_3.5_Å_of_the_moving_H_xyz": "H 0.00 0.00 0.00; O -0.06 -1.35 0.64; In 0.74 1.63 -0.22; Hf -0.91 -2.13 -1.11; O -0.71 2.29 1.48; O 2.42 -0.13 -1.58; O 2.45 1.38 1.12; O 0.43 -1.60 -2.59; In -1.83 -1.59 2.06; O -2.13 -0.96 -2.19; O -2.43 0.50 2.16; O -2.62 -2.15 0.22; In 1.47 -2.86 1.25; O 0.91 2.32 -2.41", "imaginary_wavenumber_cm⁻¹": 873}, "end": {"hydrogen_is": "a hydroxyl", "hydrogen": [{"nearest_O_Å": 0.981, "next_O_Å": 2.83, "between_those_O_Å": 3.6, "nearest_O's_metals": "Hf at 2.21 Å (6 O), In at 2.34 Å (6 O), In at 2.40 Å (6 O)", "Bader_charge_e": 0.49}], "trapped_electrons": {"of_the_highest_filled_level": "In with 4 O has 24% (and gains 0.76 e)"}}, "end_over_the_start_eV": {"r²SCAN": 0.46, "HSE06": 0.43, "DD-PBE0": 0.46, "HISS": 0.65, "HSE06, relaxed": 0.39}, "barrier_eV": {"r²SCAN": 1.18, "HSE06": 1.17, "DD-PBE0": 1.18, "HISS": 1.28, "HSE06, relaxed": 1.15}, "barrier's_range_across_methods": {"eV": 0.13, "percent_of_their_mean": 11}, "zero-point_change_eV": -0.03, "rates": {"100 °C": {"prefactor_THz": 16.0, "log10_of_the_rate_per_second": {"r²SCAN": -2.7, "HSE06": -2.6, "DD-PBE0": -2.7, "HISS": -4.1, "HSE06, relaxed": -2.3}, "range_in_decades": 1.8, "H's_rate_over_D's": 2.2}, "250 °C": {"prefactor_THz": 10.0, "log10_of_the_rate_per_second": {"r²SCAN": 1.7, "HSE06": 1.8, "DD-PBE0": 1.6, "HISS": 0.7, "HSE06, relaxed": 1.9}, "range_in_decades": 1.3, "H's_rate_over_D's": 1.7}, "400 °C": {"prefactor_THz": 8.5, "log10_of_the_rate_per_second": {"r²SCAN": 4.1, "HSE06": 4.2, "DD-PBE0": 4.1, "HISS": 3.3, "HSE06, relaxed": 4.3}, "range_in_decades": 1.0, "H's_rate_over_D's": 1.6}}, "notes": ["At the end, in r²SCAN, the highest filled level lies over the conduction edge or within 0.3 eV of it, so in a larger cell the band may take its electrons."]}, {"hop": "H moves among the metals", "saddles_on_the_way": 1, "H_moves_Å": [3.16], "film's_change": {"furthest_move": "O by 0.96 Å", "move_over_0.5_Å": "2 O and 1 In", "bonds_made": "4 In–O"}, "saddle": {"its_unstable_mode_moves_most": "H", "hydrogen": [{"nearest_O_Å": 2.283, "its_metals": "In at 2.06 Å (5 O), In at 2.27 Å (5 O), In at 2.32 Å (5 O)", "Bader_charge_e": -0.45}], "atoms_within_3.5_Å_of_the_moving_H_xyz": "H 0.00 0.00 0.00; In 0.31 0.70 1.91; In 1.59 0.70 -1.46; O -0.54 -1.38 1.74; In 0.72 -2.21 0.06; O 2.17 0.64 0.55; O 0.77 -1.29 -1.95; O -0.17 1.86 -1.81; O -2.71 0.39 -0.32; O -1.32 2.01 1.65; In -2.61 -1.22 1.06; Hf -2.24 1.44 -1.93; O 2.42 -2.12 1.28", "imaginary_wavenumber_cm⁻¹": 238}, "end": {"hydrogen_is": "H on metal", "hydrogen": [{"nearest_O_Å": 2.36, "its_metals": "In at 1.79 Å (5 O), In at 2.29 Å (5 O)", "Bader_charge_e": -0.39}]}, "end_over_the_start_eV": {"r²SCAN": 1.64, "HSE06": 1.63, "DD-PBE0": 1.64, "HISS": 1.74, "HSE06, relaxed": 1.62}, "barrier_eV": {"r²SCAN": 1.79, "HSE06": 1.79, "DD-PBE0": 1.8, "HISS": 1.94, "HSE06, relaxed": 1.79}, "barrier's_range_across_methods": {"eV": 0.15, "percent_of_their_mean": 8}, "zero-point_change_eV": -0.04, "rates": {"100 °C": {"prefactor_THz": 16.0, "log10_of_the_rate_per_second": {"r²SCAN": -11.0, "HSE06": -11.0, "DD-PBE0": -11.1, "HISS": -13.0, "HSE06, relaxed": -10.9}, "range_in_decades": 2.1, "H's_rate_over_D's": 1.4}, "250 °C": {"prefactor_THz": 13.0, "log10_of_the_rate_per_second": {"r²SCAN": -4.2, "HSE06": -4.2, "DD-PBE0": -4.2, "HISS": -5.6, "HSE06, relaxed": -4.1}, "range_in_decades": 1.5, "H's_rate_over_D's": 1.3}, "400 °C": {"prefactor_THz": 11.0, "log10_of_the_rate_per_second": {"r²SCAN": -0.4, "HSE06": -0.4, "DD-PBE0": -0.4, "HISS": -1.5, "HSE06, relaxed": -0.3}, "range_in_decades": 1.2, "H's_rate_over_D's": 1.2}}}]}], "note_on_the_runs": "A run of rough relaxations has up to four, with the time of all and the steps of the longest.", "run_times": ["rough r²SCAN relaxations of a search, in our DFT code, 9 runs (155 atoms): 627 to 1,353 s each on 4 vCPUs (AMD EPYC, Intel Xeon).", "rough r²SCAN bands, with their saddles and descents, in our DFT code, 24 runs (155 atoms): 243 to 3,949 s each on 4 vCPUs (AMD EPYC, Intel Xeon).", "r²SCAN saddle search and single point, in our DFT code, 4 runs (155 atoms): 371 to 509 s each on 8 vCPUs (AMD EPYC 9755).", "single points in HSE06, DD-PBE0, HISS, with the search for lower states, in our DFT code, 6 runs (155 atoms): 42 to 114 s each on one H100.", "HSE06 saddle search and single point, in our DFT code, 3 runs (155 atoms): 30 to 33 s each on one H100.", "r²SCAN relaxation and single point, in our DFT code, 3 runs (155 atoms): 379 to 530 s each on 8 vCPUs (AMD EPYC 9755, Intel Xeon).", "HSE06 relaxation and single point, in our DFT code, 3 runs (155 atoms): 23 to 26 s each on one H100.", "the whole cell's rough r²SCAN force constants, by finite differences, in our DFT code, 4 runs (155 atoms): 156 to 174 s each on one H100."]}